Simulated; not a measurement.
{"property": "nucleation of a metal on a surface: a small cluster, flat against heaped", "metal": "Mg", "atoms": 2, "substrate": "bare Ge(100), with buckled dimers (p(2×2))", "series": ["Mg clusters on bare Ge(100), with buckled dimers (p(2×2)), by the number of atoms", "Clusters of 2 atoms on bare Ge(100), with buckled dimers (p(2×2)), by the metal", "Clusters of 2 Mg atoms, by the substrate"], "slab": "The slab was cut from the bulk crystal, with 7 atomic layers and an H-capped back. The lowest 2 layers and their H are held. Its cell has 72 atoms. The p(2×2) buckling stands in for the real face's closely related c(4×2).", "method": "Plane-wave PAW DFT, with a dipole correction, a 2×2 k-mesh shifted off Γ and 0.03 eV of Gaussian smearing, from which the energies are extrapolated to none. r²SCAN+rVV10 (cutoff 510 eV) chose the structures. PBEsol (510 eV) and rev-vdW-DF2 (510 eV) relaxed those again wherever they give a value, with no wider search. All are on r²SCAN+rVV10's lattice. HSE06+D3(BJ) (510 eV) gives single points on r²SCAN+rVV10's structures. In the DFT code each final energy had a search for lower electronic states with collinear spins, which doesn't try every magnetic order. There is no spin–orbit, zero-point or thermal term, and no vibrations were calculated. The free atom is in each method's lowest state, which needn't be the real atom's.", "search": "The learned potentials PET-MAD-S v1.6.0 and PET-OMat-S v1.0.0 (with D3) and a third one relaxed 406 random, grown and altered starts, some of them as deep as the lone adatom, and any that split or came within 4.3 Å of its periodic image was dropped. r²SCAN+rVV10 at 450 eV on a 1×1 k-mesh shifted off Γ began to relax 21 of their low structures, and went on with 11, of which 2 had the full settings. A potential also chose some of the relaxations' steps, but every structure here ends on DFT's own forces (at most 0.06 eV/Å, or 0.08 in the other relaxed methods).", "definitions": "A cluster is heaped if an atom sits on top of others, or stands over 1.2 Å above one and clearly further from the slab, so an upright one counts. Any other is called flat, and can be tilted, puckered or even three-dimensional. Either may be a saddle. One under which a bond of the slab has parted counts apart, as reacted. Reactions, alloying and defects weren't searched for. But for their difference, the energies are of the lower of flat and heaped, and a positive binding is a gain.", "known_errors": "This method missed our own marks against measurements. In r²SCAN+rVV10, dimers' binding on metals had a median error of 47% (0.09 eV; always guessing the measured median gives 34%), too strong in 6 of 14, with the right sign in 10 of 11 changes over 0.1 eV. Lone atoms' binding, nearly all on metals, had a median error of 26% (0.53 eV; always guessing the measured median gives 15%), too strong in 21 of 26, with the right sign in 48 of 62 changes over 0.1 eV. Whether the flat cluster of six is the lower gave the observed wetting in 50 of 59 pairs, and wrongly said 'wets' in 9 and 'does not wet' in 0, while guessing that metals alone are wetted gets 50. No nitride, silica or passivated face was among these. A search of twice the effort from another seed, on 25 random pairs of this sort, ended over 0.1 eV lower for 8 of 129 structures and as much higher for 1 (by at most 1.2 eV, or 11% of that one's binding against free atoms). It found 6 forms that the first hadn't, and missed 3. With a denser mesh (and a metal one layer thicker) or a wider sheet, the binding per atom of 12 clusters of four against free atoms moved by at most 0.09 eV (2%). Heaped less flat moved by at most 0.11 eV (10% of its mean size), but for one case whose new search missed the lowest heap, by 2.0 eV.", "doubts": ["Some of these results are doubtful; see the notes after them."], "note": "Its flat form's atoms differ in height by 1.3 Å, so that form isn't a level layer.", "energies_eV": {"binding per atom, against lone adatoms": {"r²SCAN+rVV10": 0.05, "PBEsol": 0.01, "rev-vdW-DF2": 0.04, "HSE06+D3(BJ)": 0.1}, "binding of the last atom, against a lone adatom": {"r²SCAN+rVV10": 0.09, "PBEsol": 0.03, "rev-vdW-DF2": 0.08, "HSE06+D3(BJ)": 0.2}, "energy per atom over the bulk metal": {"r²SCAN+rVV10": -0.16, "PBEsol": -0.08, "rev-vdW-DF2": -0.18}, "binding per atom, against free atoms": {"r²SCAN+rVV10": 1.98, "PBEsol": 1.8, "rev-vdW-DF2": 1.55, "HSE06+D3(BJ)": 1.86}}, "agreement_on_the_sign": {"binding per atom, against lone adatoms": "too close to tell, as a value is within 0.04 eV of zero"}, "changes_of_form": ["Of the flat structures that r²SCAN+rVV10 followed, 3 fell apart. So the one that is given may be barely stable, or a saddle."], "forms_not_found": {"heaped": "Of the heaped structures that r²SCAN+rVV10 followed, 1 became flat and 2 fell apart."}, "structures_in_r²SCAN+rVV10": {"surface_cell_ang": [[11.31, 0.0], [0.0, 11.31]], "flat": {"shape": "a line", "raised_atoms": 0, "distances_between_neighbours_ang": [3.5], "each_atom's_nearest_in_the_slab_ang": ["Ge 2.59, Ge 2.59", "Ge 2.63, Ge 2.68"], "heights_over_the_clean_slab's_highest_atom_but_H_ang": [1.2, -0.06], "largest_move_of_a_slab_atom_but_H_ang": 1.02, "bader_charge_e": 2.65, "atoms'_Hirshfeld_moments_muB": [0.0, 0.0], "moment_of_the_cell_muB": 0.0, "highest_filled_and_lowest_empty_level_on_the_mesh_from_the_vacuum_eV": [-4.43, -3.8], "binding_within_the_cluster_lifted_off_and_frozen_eV": 0.14, "binding_of_that_frozen_cluster_to_the_slab_eV": 3.82, "distance_to_its_periodic_image_ang": 8.2, "atoms_from_its_middle_ang": ["Mg 1.63 -0.16 0.63", "Mg -1.63 0.16 -0.63"], "nearest_slab_atoms_ang": ["Ge 0.31 -1.66 -1.02", "Ge 3.16 1.17 -0.98", "Ge -3.42 2.08 -0.63", "Ge 1.37 0.14 -2.41", "Ge -4.36 0.38 -2.24", "Ge -1.69 3.03 -2.21", "Ge -1.60 -2.79 -2.21"]}}, "states_in_HSE06+D3(BJ)": {"flat": {"moment_of_the_cell_muB": 0.0, "highest_filled_and_lowest_empty_level_on_the_mesh_from_the_vacuum_eV": [-4.51, -3.57]}, "clean slab": {"band_edges_from_the_vacuum_on_a_2x2_mesh_through_Gamma_eV": [-5.05, -4.41]}}, "lone_adatom": {"binding_against_the_free_atom_eV": {"r²SCAN+rVV10": 1.93, "PBEsol": 1.78, "rev-vdW-DF2": 1.51, "HSE06+D3(BJ)": 1.76}, "in_r²SCAN+rVV10": {"each_atom's_nearest_in_the_slab_ang": ["Ge 2.60, Ge 2.67"], "heights_over_the_clean_slab's_highest_atom_but_H_ang": [0.41], "largest_move_of_a_slab_atom_but_H_ang": 0.74, "bader_charge_e": 1.36, "atoms'_Hirshfeld_moments_muB": [0.0], "moment_of_the_cell_muB": 0.0, "highest_filled_and_lowest_empty_level_on_the_mesh_from_the_vacuum_eV": [-4.7, -4.23]}}, "free_atom's_unpaired_electrons": {"r²SCAN+rVV10": 0.0, "PBEsol": 0.0, "rev-vdW-DF2": 0.0, "HSE06+D3(BJ)": 0.0}, "bulk_metal_cohesive_energy_eV": {"r²SCAN+rVV10": 1.82, "PBEsol": 1.72, "rev-vdW-DF2": 1.37}, "clean_slab_in_r²SCAN+rVV10": {"band_edges_from_the_vacuum_on_a_2x2_mesh_through_Gamma_eV": [-4.95, -4.65]}, "notes_on_the_results": {"doubts": ["Under the flat cluster, a slab atom over 4.5 Å away moved by 1.0 Å, so its energy may include a change of the surface itself."]}, "run_times": ["relaxations with a learned potential, and not DFT, 5 runs (73 to 74 atoms): 1 to 12 s each on one shared H100.", "search for a cluster's structures on the learned potential PET-MAD-S v1.6.0, 2 runs (73 to 74 atoms): 133 to 302 s each on 8 vCPUs (AMD EPYC, Intel Xeon).", "search for a cluster's structures on the learned potential PET-OMat-S v1.0.0, 2 runs (73 to 74 atoms): 181 to 344 s each on 8 vCPUs (AMD EPYC).", "r²SCAN+rVV10 points of a first look at a cluster, in the DFT code, 10 runs (73 to 74 atoms): 9 to 17 s each on one H100.", "r²SCAN+rVV10 points of a first look at a cluster (first steps chosen on PET-MAD-S v1.6.0, corrected to them), in the DFT code, 8 runs (73 to 74 atoms): 17 to 22 s each on one H100.", "r²SCAN+rVV10 points of a first look at a cluster (first steps chosen on PET-OMat-S v1.0.0, corrected to them), in the DFT code, 10 runs (73 to 74 atoms): 15 to 26 s each on one H100.", "r²SCAN+rVV10 points that relax a cluster (first steps chosen on PET-OMat-S v1.0.0, corrected to them), in the DFT code, 8 runs (74 atoms): 13 to 39 s each on one H100.", "r²SCAN+rVV10 points that relax a cluster, in the DFT code, 2 runs (73 to 74 atoms): 8 s each on one H100.", "r²SCAN+rVV10 points that relax a cluster, with the search for lower states, in the DFT code (74 atoms): 21 s on one H100.", "r²SCAN+rVV10 points that relax a cluster, with the search for lower states (first steps chosen on PET-OMat-S v1.0.0, corrected to them), in the DFT code (74 atoms): 53 s on one H100.", "search for a cluster's structures at the lone adatom's depth, on the learned potential PET-MAD-S v1.6.0, 3 runs (74 atoms): 74 to 121 s each on 16 vCPUs (AMD EPYC, Intel Xeon).", "search for a cluster's structures at the lone adatom's depth, on the learned potential PET-OMat-S v1.0.0, 3 runs (74 atoms): 54 to 92 s each on 16 vCPUs (AMD EPYC, Intel Xeon).", "r²SCAN+rVV10 points that relax a cluster (first steps chosen on PET-MAD-S v1.6.0, corrected to them), in the DFT code, 4 runs (73 to 74 atoms): 14 to 29 s each on one H100.", "PBEsol points that relax a cluster, with the search for lower states, in the DFT code (74 atoms): 19 s on one H100.", "rev-vdW-DF2 points that relax a cluster, with the search for lower states, in the DFT code (74 atoms): 18 s on one H100.", "HSE06+D3(BJ) single point of a cluster on its slab, with the search for lower states, in the DFT code, 2 runs (73 to 74 atoms): 43 s each on one H100.", "r²SCAN+rVV10 single points of a cluster lifted off its slab, with the search for lower states, in the DFT code (2 atoms): 9 s on one H100.", "r²SCAN+rVV10 relaxation of a clean slab (72 atoms): 172 s on 16 vCPUs (AMD EPYC).", "test of whether clusters break a slab's bonds, on the learned potential PET-MAD-S v1.6.0 (76 atoms): 145 s on 4 vCPUs (AMD EPYC).", "test of whether clusters break a slab's bonds, on the learned potential PET-OMat-S v1.0.0 (76 atoms): 62 s on 4 vCPUs (Intel Xeon).", "drawing of a cluster's random starts, 14 runs (73 to 78 atoms): 2 to 4 s each on 4 vCPUs (AMD EPYC, Intel Xeon).", "r²SCAN+rVV10 points that relax a cluster, with the search for lower states (first steps chosen on PET-MAD-S v1.6.0, corrected to them), in the DFT code, 2 runs (73 atoms): 27 to 34 s each on one H100.", "PBEsol relaxation of a clean slab, 2 runs (72 atoms): 30 to 645 s each on 16 vCPUs (AMD EPYC, Intel Xeon).", "PBEsol points that relax a cluster, with the search for lower states (first steps chosen on PET-MAD-S v1.6.0, corrected to them), in the DFT code (73 atoms): 29 s on one H100.", "rev-vdW-DF2 relaxation of a clean slab, 2 runs (72 atoms): 38 to 236 s each on 16 vCPUs (AMD EPYC).", "rev-vdW-DF2 points that relax a cluster, with the search for lower states (first steps chosen on PET-MAD-S v1.6.0, corrected to them), in the DFT code (73 atoms): 23 s on one H100.", "r²SCAN+rVV10 single point of a clean slab, with the search for lower states, in the DFT code (72 atoms): 139 s on 16 vCPUs (AMD EPYC).", "r²SCAN+rVV10 states of a free atom in the DFT code (1 atoms): 47 s on 8 vCPUs (AMD EPYC).", "r²SCAN+rVV10 relaxation of a bulk metal in the DFT code (2 atoms): 13 s on 8 vCPUs (AMD EPYC).", "r²SCAN+rVV10 single point of a clean slab, for its band edges, in the DFT code (72 atoms): 9 s on one H200.", "PBEsol single point of a clean slab, with the search for lower states, in the DFT code (72 atoms): 320 s on 16 vCPUs (Intel Xeon).", "PBEsol states of a free atom in the DFT code (1 atoms): 8 s on 8 vCPUs (AMD EPYC).", "PBEsol relaxation of a bulk metal in the DFT code (2 atoms): 9 s on 8 vCPUs (AMD EPYC).", "rev-vdW-DF2 single point of a clean slab, with the search for lower states, in the DFT code (72 atoms): 114 s on 16 vCPUs (AMD EPYC).", "rev-vdW-DF2 states of a free atom in the DFT code (1 atoms): 17 s on 8 vCPUs (AMD EPYC).", "rev-vdW-DF2 relaxation of a bulk metal in the DFT code (2 atoms): 11 s on 8 vCPUs (AMD EPYC).", "HSE06+D3(BJ) single point of a clean slab, with the search for lower states, in the DFT code (72 atoms): 42 s on one H200.", "HSE06+D3(BJ) states of a free atom in the DFT code (1 atoms): 50 s on 8 vCPUs (AMD EPYC 9755).", "HSE06+D3(BJ) single point of a clean slab, for its band edges, in the DFT code (72 atoms): 19 s on one H200."]}